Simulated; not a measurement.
{"formula": "La5Ru3In2", "space_group": "I2_13", "property": "Bader charges", "method": {"name": "r²SCAN, with Bader's analysis of the density", "program": "our DFT code", "known_error": "In our tests on over 100 crystals, our DFT code's and VASP's mean charges of an element differed by 0.01 e in the median, and by about 0.3 e at most, in perchlorates, where our DFT code's match a calculation with all the electrons."}, "notes": ["Sites are numbered by element in the order of the structure's list, and are given only where an element's atoms differ by 0.05 e or more.", "A Bader charge is not an oxidation state: in a salt it's usually smaller, and in an alloy it also counts how the atoms share the space.", "Our own script averages the atoms' charges, and gives any maximum of the density on a bond between two like atoms of a non-metal or metalloid to those atoms.", "Electrons between the atoms, as in an electride, count as an atom's unless the density has a maximum there."], "values": {"mean_charges_e": {"La": 1.12, "Ru": -1.55, "In": -0.46}, "charges_of_unlike_sites_e": {"La1": 0.98, "La2": 1.21}, "mean_basin_volumes_Å3": {"La": 24.7, "Ru": 27.6, "In": 26.7}}, "structure": {"cell": {"a": 10.131}, "sites": [["La", "8a", 0.1006, 0.1006, 0.1006], ["La", "12b", 0.4372, 0, 0.25], ["Ru", "12b", 0.8839, 0, 0.25], ["In", "8a", 0.293, 0.293, 0.293]], "relaxed_in": "r²SCAN", "starting_structure": "a guess, made by putting other elements into another crystal's structure, and relaxing or resizing it with learned potentials"}, "ground_state": {"method": "r²SCAN", "program": "our DFT code", "energy_above_hull_meV_per_atom": 0, "magnetic_order": "none"}, "run_times": {"this_property": ["Our DFT code, r²SCAN single point with Bader charges (20 atoms, 6×6×6 k-mesh): 36 s on 16 vCPUs (Intel Xeon)."]}}